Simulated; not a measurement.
{"material": "amorphous Al₅₀Si₅₀ oxynitride with 12% N", "family": "silicate, aluminate and oxynitride glasses", "design": {"Al": 50, "Mg": 0, "Sr": 0, "La": 0, "Y": 0, "Sc": 0, "Ta": 0, "Ti": 0, "nitrogen": 12}, "nominal_atomic_percent": {"Al": 18.86, "Si": 18.86, "O": 54.8, "N": 7.47}, "method": "One small cell of this glass, which a learned potential quenched from the melt. r²SCAN in the DFT code relaxed the atoms without spin, in a cell whose volume the potential had set, and HSE06 was run on the result. A gap lies between a cell's highest filled and lowest empty levels at Γ, so tail and defect states count. The formation energy is from the elements' crystals and O₂ and N₂ molecules, with no correction. The quench is many orders of magnitude faster than any real melt's, and the glass has no hydrogen or pores, so a deposited film may be denser or lighter. This composition may crystallise, unmix or lose nitrogen when it is really melted.", "check_against_measurements": "None of these values has been checked against measurements.", "atoms_in_the_cell": {"Al": 16, "N": 6, "O": 45, "Si": 15}, "shows_crystalline_order": false, "formation_energy_ev_per_atom": -2.758, "r2scan_gap_ev": 4.119, "hse06_gap_ev": 5.08, "relaxation": {"converged": true, "steps": 9, "energy_change_ev": -0.073, "largest_force_left_ev_per_angstrom": 0.026}, "structure_from_the_learned_potential": {"cubic_cell_side_angstrom": 10.136, "positions_angstrom": {"Al": [[8.03, 0.564, 8.455], [2.652, 2.607, 3.719], [5.611, 2.611, 8.079], [4.955, 7.95, 3.285], [6.386, 5.187, 8.823], [8.908, 6.816, 1.764], [4.421, 3.899, 0.553], [9.501, 8.468, 6.718], [0.621, 0.759, 5.245], [10.021, 3.991, 2.57], [9.076, 5.637, 5.579], [6.057, 1.048, 0.154], [3.493, 4.791, 7.321], [1.557, 6.754, 2.047], [5.895, 2.608, 3.091], [1.536, 3.377, 9.243]], "N": [[4.851, 10.019, 0.965], [2.156, 1.809, 5.276], [2.326, 6.895, 3.743], [0.879, 9.437, 4.098], [3.642, 9.173, 3.36], [9.703, 0.587, 1.99]], "O": [[4.89, 6.124, 3.432], [7.943, 1.007, 0.041], [1.181, 2.705, 2.591], [7.805, 6.529, 4.842], [7.372, 3.705, 8.613], [7.011, 2.968, 4.395], [2.502, 6.853, 0.634], [7.428, 5.911, 2.143], [7.145, 6.62, 8.265], [6.678, 8.717, 9.837], [8.613, 4.014, 6.388], [2.762, 3.934, 0.225], [2.72, 5.932, 8.315], [8.954, 1.796, 7.693], [9.401, 4.316, 4.22], [2.307, 0.601, 1.69], [4.62, 2.246, 6.649], [5.378, 4.05, 2.171], [6.803, 1.508, 2.044], [2.489, 3.259, 7.64], [5.192, 2.551, 9.898], [4.314, 7.875, 9.283], [6.321, 0.975, 8.392], [9.351, 1.745, 4.932], [2.736, 8.627, 5.917], [9.939, 6.809, 6.487], [3.671, 5.417, 5.74], [8.606, 8.275, 3.017], [1.909, 8.399, 8.53], [2.838, 0.593, 7.634], [2.973, 4.276, 3.525], [0.584, 9.799, 6.762], [5.365, 7.436, 1.594], [8.568, 8.963, 8.212], [8.422, 9.061, 5.516], [4.208, 1.775, 3.003], [0.147, 5.625, 2.033], [5.09, 4.407, 7.958], [8.786, 7.182, 0.09], [0.465, 8.103, 1.779], [10.132, 4.038, 8.631], [6.257, 8.576, 4.151], [8.843, 3.084, 1.684], [0.885, 1.97, 10.092], [5.532, 5.349, 0.259]], "Si": [[2.345, 8.55, 4.295], [8.377, 1.564, 1.518], [10.018, 9.227, 2.764], [7.727, 8.088, 4.465], [7.817, 7.779, 9.139], [2.112, 9.344, 7.244], [5.864, 5.711, 1.933], [3.039, 1.942, 6.711], [0.988, 1.466, 1.452], [3.421, 5.647, 4.194], [3.795, 0.279, 2.244], [2.803, 7.208, 9.249], [5.195, 8.496, 0.33], [8.857, 3.371, 7.96], [8.505, 3.075, 4.943]]}}, "structure_relaxed_by_dft": {"cubic_cell_side_angstrom": 10.136, "positions_angstrom": {"Al": [[8.014, 0.567, 8.45], [2.641, 2.61, 3.706], [5.595, 2.62, 8.076], [4.984, 7.962, 3.269], [6.366, 5.211, 8.821], [8.91, 6.832, 1.759], [4.426, 3.888, 0.559], [9.519, 8.455, 6.723], [0.63, 0.754, 5.228], [10.0, 3.991, 2.564], [9.1, 5.649, 5.591], [6.042, 1.035, 0.13], [3.488, 4.796, 7.311], [1.55, 6.747, 2.036], [5.907, 2.598, 3.112], [1.545, 3.385, 9.252]], "N": [[4.833, 10.019, 0.958], [2.162, 1.81, 5.268], [2.283, 6.879, 3.753], [0.886, 9.437, 4.076], [3.639, 9.152, 3.351], [9.696, 0.58, 1.981]], "O": [[4.872, 6.134, 3.408], [7.92, 1.025, 0.042], [1.163, 2.704, 2.59], [7.836, 6.528, 4.841], [7.368, 3.727, 8.613], [7.015, 2.983, 4.417], [2.519, 6.876, 0.642], [7.443, 5.89, 2.152], [7.122, 6.644, 8.246], [6.675, 8.761, 9.821], [8.628, 4.015, 6.4], [2.76, 3.913, 0.258], [2.718, 5.924, 8.325], [8.941, 1.807, 7.706], [9.422, 4.312, 4.228], [2.3, 0.607, 1.721], [4.623, 2.271, 6.625], [5.402, 4.033, 2.173], [6.805, 1.481, 2.077], [2.501, 3.249, 7.654], [5.189, 2.544, 9.89], [4.34, 7.844, 9.282], [6.307, 0.978, 8.372], [9.348, 1.737, 4.925], [2.743, 8.622, 5.907], [9.956, 6.802, 6.522], [3.669, 5.407, 5.723], [8.589, 8.296, 3.02], [1.942, 8.398, 8.522], [2.863, 0.591, 7.621], [2.974, 4.276, 3.485], [0.605, 9.788, 6.751], [5.433, 7.46, 1.593], [8.567, 8.97, 8.211], [8.436, 9.055, 5.53], [4.212, 1.776, 3.0], [0.142, 5.615, 2.014], [5.071, 4.405, 7.981], [8.746, 7.184, 0.085], [0.43, 8.076, 1.769], [10.133, 4.046, 8.65], [6.254, 8.571, 4.183], [8.823, 3.078, 1.682], [0.876, 1.972, 10.092], [5.519, 5.355, 0.276]], "Si": [[2.34, 8.535, 4.295], [8.359, 1.552, 1.524], [10.009, 9.221, 2.759], [7.723, 8.089, 4.483], [7.799, 7.797, 9.131], [2.135, 9.341, 7.235], [5.876, 5.699, 1.939], [3.051, 1.942, 6.701], [0.978, 1.467, 1.451], [3.393, 5.646, 4.181], [3.794, 0.269, 2.251], [2.823, 7.205, 9.246], [5.204, 8.501, 0.326], [8.853, 3.386, 7.988], [8.523, 3.082, 4.954]]}}, "run_times": ["a learned potential's quench at 7 K/ps in LAMMPS, 4 melts to a run, 4 runs (400 to 403 atoms): 3,384 to 3,427 s each on 4 vCPUs (Intel Xeon).", "a learned potential's quench of 6 small cells in LAMMPS (82 atoms): 209 s on 4 vCPUs (AMD EPYC).", "r²SCAN relaxation, 6 runs (77 to 82 atoms): 14 to 99 s each on 16 vCPUs (AMD EPYC, Intel Xeon).", "r²SCAN single point, 6 runs (77 to 82 atoms): 5 to 19 s each on 16 vCPUs (AMD EPYC, Intel Xeon).", "HSE06 single point, 6 runs (77 to 82 atoms): 11 to 22 s each on 16 vCPUs (AMD EPYC, Intel Xeon)."]}